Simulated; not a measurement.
{"film": "amorphous Ga–Zn oxide (Ga:Zn = 5:1)", "defect": "an oxygen vacancy", "series": "Oxygen vacancies in amorphous Ga–Zn oxide (Ga:Zn = 5:1), from site to site", "method": "Plane-wave PAW DFT in our DFT code, at the one k-point (¼, ¼, ¼) and at the film's own fixed lattice. r²SCAN found the structures, with the middle of a smooth cutoff at 330 eV in the searches and then at 540 eV. HSE06, DD-PBE0 and HISS are single points at those structures, at 510 eV. DD-PBE0 has 1/ε∞ = 0.309 of exact exchange, by the film's calculated ε∞, and HISS is a double range-separated hybrid. An even number of electrons was relaxed without spin, and then tested for a lower magnetic state in r²SCAN, but in the hybrids only at saddles with a narrow gap. \"HSE06, relaxed\" is no single point, but has each structure converged again in HSE06. At each charge DFT relaxed starting structures about the site, and for a full shell that stayed there a learned potential proposed more. The lowest form at the site was taken, which needn't be the lowest in the cell. Where hops were searched, it then settled, step by step, into any lower minimum that it reaches with its electrons kept, either over less than 0.2 eV or, if that minimum is no hop away, by a way no higher than its lowest hop. Values are for the settled form unless they say otherwise. A vacancy lies at that O site of the perfect film which is left over when all O are matched to those by the least movement, so it can move while trapped electrons stay on some of the same metals. An ionised one often settles at another site, and its main level then includes that move. Annealing, which wasn't done, would let an ionised one find lower sites and the glass close up further about it, and so raise its levels. A hop moves an O or H by over 1.5 Å to another site, or changes what an H is bonded to. It keeps any trapped electrons at every minimum and saddle on its way, and in r²SCAN has a barrier back of at least 0.15 eV. Its barrier is r²SCAN's highest saddle over the start, with no zero-point energy or correction for images. Where it has several, those within 0.1 eV of that one were tested too, and some lower ones, as where its prefactor is large. Its rate adds the waiting time over any of them that lengthens the wait by a quarter or more in some method. An untested one may still be the slowest. A rate is along that one way, and counts no time in any minimum but the start. A hop's end may fall further. A single hop may be undone, so these aren't the activation energies of diffusion. Climbing-image nudged elastic bands (NEBs) ran towards the likeliest neighbouring minima. A saddle was sought at each hump, and any that converged was relaxed down both sides, until saddles, or NEBs with no hump, joined the two ends, or a few rounds had run. The lowest hops found are given, with each sort of end in turn. Rates are from harmonic transition-state theory with quantum modes and no thermal expansion, times Skodje and Truhlar's tunnelling factor for a parabolic barrier. A prefactor is one saddle's rate divided by exp(−barrier/kT), so it includes the zero-point energy, which the barrier leaves out. Every method's rate has r²SCAN's prefactor, in which any other mode within 15 cm⁻¹ of zero counts as 15. The modes are the whole cell's, at the lower cutoff. Structures and charges are r²SCAN's. In, Ga and Zn count as bonded to O within 2.65, 2.35 and 2.5 Å, and to H within 2.45, 2.2 and 2.25. A bond to O is broken or made if it passes that by 0.15 Å on both sides. Coordinates are in Å from the O, the vacant site, the H or the middle of two H.", "film's_making": "The film is modelled by 8 cubic, periodic and stoichiometric cells of 174 atoms, with no surface and no hydrogen of their own. A learned potential cooled each from a melt, at 10 K/ps from 1,900 to 700 K, at no pressure. r²SCAN relaxed the cells to zero pressure, though a cube keeps a shear stress of about 1 GPa, and aged them: it put a vacancy (neutral, and +2) or a proton at each O, or a hydride beside each metal atom, relaxed, undid that and relaxed again, and kept any form that was over 0.04 eV lower with no O–O or metal–metal bond. A wider search can still find lower ones. A sputtered or ALD film isn't made so, and its structure may differ.", "known_errors": "At 34 sites r²SCAN's search was repeated with twice the effort and another seed. Of their 50 lowest barriers, 37 stayed within 0.05 eV. The rest moved by a median of 24%, and three several-fold, mostly as the defect began in another form. At the full cutoff and with opposite finite differences, 12 hops' r²SCAN prefactors moved by 0.08 of a decade (root mean square; 20%), but the harmonic approximation itself wasn't tested. Converged again in cells eight times as large, in r²SCAN at the lower cutoff, 61 barriers moved by 0.10 eV (root mean square; 12% of their mean), and most where the defect rearranges the film widely. Nine more had saddles whose filled level lay over r²SCAN's conduction edge or within 0.3 eV of it, and at least four of those ionised. Even with their electrons kept at the defect, the nine fell by 25% on average (17% in HSE06 at those structures), and two by over 75%. At the same structures, 31 r²SCAN barriers differed in VASP by 0.05 eV (root mean square; 6%). Against the RPA at the same structures, 36 barriers of defects with H were on average 12% lower in r²SCAN, and 7 to 8% in HSE06 and DD-PBE0, while HISS's scattered by 12%. For 24 of bare vacancies, the root mean square difference was 5% in HSE06 and DD-PBE0, 10% in r²SCAN and 14% in HISS. ", "lab_check": "We found no measured barrier or rate that is known to be this defect's, so these values are unchecked. Models of films' anneals and transistors' drift that were built on like calculations have missed their tests against measurements.", "cell": {"atoms": "Ga60 Zn12 O102", "side_Å": 12.8, "film's_density_g/cm³": 5.2}, "site": "cell 8, site 146 (Ga2Zn), an O that was chosen at random, apart from its cell's others", "charges": [{"charge": "+2", "start": {"vacant_O_site_in_the_perfect_film": {"its_metals_(and_how_many_O_each_has)": "Ga at 1.79 Å (4 O), Ga at 1.96 Å (5 O), Zn at 1.97 Å (4 O)", "Bader_charge_e": -1.29, "electron's_potential_energy_over_the_mean_at_O_eV": 0.46}}, "search": "13 relaxations at neighbouring places, 33 NEBs and 33 saddles", "hops": [{"hop": "the vacancy moves", "saddles_on_the_way": 1, "film's_change": {"furthest_move": "Ga by 2.05 Å", "move_over_0.5_Å": "3 Ga, 12 O and 3 Zn", "bonds_broken": "9 Ga–O and 3 Zn–O", "bonds_made": "7 Ga–O and 5 Zn–O"}, "saddle": {"its_unstable_mode_moves_most": "Ga", "moving_O's_metals": "Ga at 1.90 Å (4 O), Ga at 1.94 Å (5 O), Zn at 2.03 Å (4 O)", "atoms_within_3.5_Å_of_the_moving_O_xyz": "O 0.00 0.00 0.00; Ga 0.12 0.58 -1.80; Ga -0.14 1.78 0.77; Zn 0.52 -1.54 1.22; Ga -1.20 -1.66 -1.17; O 0.04 2.40 -1.12; O -1.53 0.01 -2.21; O -1.75 -0.71 2.11; O 1.79 2.12 0.72; O -0.51 -2.84 0.05; O 0.18 -1.93 -2.38; O -0.21 1.62 2.71; O 1.76 0.89 -2.47; O -1.88 2.44 1.10; O 1.98 -2.59 0.37; O 1.21 -0.85 2.94; Ga 2.22 2.20 -1.08; Zn -3.21 -0.57 0.81", "imaginary_wavenumber_cm⁻¹": 48}, "end": {"metals_about_the_emptied_site": "Ga3Zn"}, "end_over_the_start_eV": {"r²SCAN": 0.57, "HSE06": 0.54, "DD-PBE0": 0.52, "HISS": 0.5, "HSE06, relaxed": 0.53}, "barrier_eV": {"r²SCAN": 1.21, "HSE06": 1.2, "DD-PBE0": 1.15, "HISS": 1.15}, "barrier's_range_across_methods": {"eV": 0.06, "percent_of_their_mean": 5}, "zero-point_change_eV": 0.0, "rates": {"100 °C": {"prefactor_THz": 43.0, "log10_of_the_rate_per_second": {"r²SCAN": -2.7, "HSE06": -2.6, "DD-PBE0": -1.9, "HISS": -1.9}, "range_in_decades": 0.8}, "250 °C": {"prefactor_THz": 49.0, "log10_of_the_rate_per_second": {"r²SCAN": 2.0, "HSE06": 2.1, "DD-PBE0": 2.6, "HISS": 2.6}, "range_in_decades": 0.6}, "400 °C": {"prefactor_THz": 52.0, "log10_of_the_rate_per_second": {"r²SCAN": 4.6, "HSE06": 4.7, "DD-PBE0": 5.1, "HISS": 5.1}, "range_in_decades": 0.5}}, "notes": ["At the saddle, relaxing in HSE06 led to another structure, with a move of 0.5 Å, so that has no value."]}, {"hop": "the vacancy moves", "saddles_on_the_way": 2, "at_the_highest": "a rearrangement on the way", "film's_change": {"furthest_move": "O by 2.87 Å", "move_over_0.5_Å": "8 O, 6 Ga and 5 Zn", "bonds_broken": "9 Ga–O and 5 Zn–O", "bonds_made": "6 Ga–O and 8 Zn–O"}, "saddle": {"its_unstable_mode_moves_most": "Ga", "moving_O's_metals": "Ga at 1.88 Å (5 O), Ga at 1.89 Å (4 O), Zn at 2.20 Å (4 O)", "atoms_within_3.5_Å_of_the_moving_O_xyz": "O 0.00 0.00 0.00; Ga 1.01 1.52 0.45; Ga 0.50 -1.58 0.91; Zn -1.07 -1.26 -1.45; Ga -1.52 2.11 0.27; O -0.80 1.76 1.85; O -0.18 -2.66 -0.39; O 0.30 -0.62 -2.68; O 2.38 1.24 -0.75; Ga 2.00 -0.11 -2.01; O -0.06 2.77 -0.60; O -0.59 -1.55 2.38; Zn -1.56 0.11 2.54; O 2.23 -1.77 1.51; O 1.75 2.35 1.87", "imaginary_wavenumber_cm⁻¹": 62}, "end": {"metals_about_the_emptied_site": "Ga2Zn"}, "end_over_the_start_eV": {"r²SCAN": 0.76, "HSE06": 0.74, "DD-PBE0": 0.69, "HISS": 0.58, "HSE06, relaxed": 0.74}, "barrier_eV": {"r²SCAN": 1.22, "HSE06": 1.26, "DD-PBE0": 1.25, "HISS": 1.27, "HSE06, relaxed": 1.26}, "barrier's_range_across_methods": {"eV": 0.05, "percent_of_their_mean": 4}, "zero-point_change_eV": -0.01, "other_saddles_that_slow_it": [{"over_r²SCAN's_highest_eV": {"r²SCAN": -0.08, "HSE06": -0.12, "DD-PBE0": -0.15, "HISS": -0.24}, "imaginary_wavenumber_cm⁻¹": 139, "zero-point_change_eV": 0.01, "prefactor_THz": {"100 °C": 4.7, "250 °C": 5.4, "400 °C": 5.9}}], "rates": {"100 °C": {"prefactor_THz": 19.0, "log10_of_the_rate_per_second": {"r²SCAN": -3.3, "HSE06": -3.8, "DD-PBE0": -3.7, "HISS": -3.9, "HSE06, relaxed": -3.8}, "range_in_decades": 0.6}, "250 °C": {"prefactor_THz": 20.0, "log10_of_the_rate_per_second": {"r²SCAN": 1.4, "HSE06": 1.0, "DD-PBE0": 1.2, "HISS": 1.1, "HSE06, relaxed": 1.0}, "range_in_decades": 0.3}, "400 °C": {"prefactor_THz": 21.0, "log10_of_the_rate_per_second": {"r²SCAN": 3.9, "HSE06": 3.7, "DD-PBE0": 3.8, "HISS": 3.8, "HSE06, relaxed": 3.7}, "range_in_decades": 0.2}}, "notes": ["Its rates count the other saddle given too, while the barrier and the prefactor beside them are those of r²SCAN's highest alone. A height over it is from single points at both saddles, as the search left them, with spin tested only at a narrow gap. Relaxed HSE06 takes HSE06's."]}, {"hop": "the vacancy moves", "saddles_on_the_way": 4, "at_the_highest": "a rearrangement on the way", "film's_change": {"furthest_move": "O by 2.93 Å", "move_over_0.5_Å": "10 O, 8 Ga and 4 Zn", "bonds_broken": "10 Ga–O and 2 Zn–O", "bonds_made": "6 Ga–O and 5 Zn–O"}, "saddle": {"its_unstable_mode_moves_most": "O", "moving_O's_metals": "Ga at 1.85 Å (4 O), Ga at 1.95 Å (5 O), Zn at 2.06 Å (4 O)", "atoms_within_3.5_Å_of_the_moving_O_xyz": "O 0.00 0.00 0.00; Ga -1.21 -1.40 -0.04; Ga -0.27 1.51 1.20; Zn 1.80 0.28 -0.97; O 0.08 -0.13 2.51; Ga 1.64 -0.61 1.88; O -0.80 2.73 -0.16; O -2.69 -0.60 -0.83; O 1.62 -1.17 -2.15; O 1.39 2.40 0.98; O 2.88 0.04 0.77; O -0.51 -2.76 -1.14; O -1.84 -2.11 1.51; Ga -2.33 0.72 -2.15; O 1.90 2.06 -1.73; Ga 0.05 -1.94 -2.76", "imaginary_wavenumber_cm⁻¹": 63}, "end": {"metals_about_the_emptied_site": "Ga3Zn"}, "end_over_the_start_eV": {"r²SCAN": 0.41, "HSE06": 0.32, "DD-PBE0": 0.25, "HISS": 0.11, "HSE06, relaxed": 0.31}, "barrier_eV": {"r²SCAN": 1.55, "HSE06": 1.56, "DD-PBE0": 1.53, "HISS": 1.53, "HSE06, relaxed": 1.56}, "barrier's_range_across_methods": {"eV": 0.03, "percent_of_their_mean": 2}, "zero-point_change_eV": 0.01, "rates": {"100 °C": {"prefactor_THz": 6.3, "log10_of_the_rate_per_second": {"r²SCAN": -8.1, "HSE06": -8.2, "DD-PBE0": -7.9, "HISS": -7.9, "HSE06, relaxed": -8.2}, "range_in_decades": 0.4}, "250 °C": {"prefactor_THz": 7.7, "log10_of_the_rate_per_second": {"r²SCAN": -2.0, "HSE06": -2.1, "DD-PBE0": -1.9, "HISS": -1.9, "HSE06, relaxed": -2.1}, "range_in_decades": 0.3}, "400 °C": {"prefactor_THz": 8.4, "log10_of_the_rate_per_second": {"r²SCAN": 1.3, "HSE06": 1.3, "DD-PBE0": 1.5, "HISS": 1.5, "HSE06, relaxed": 1.3}, "range_in_decades": 0.2}}}]}, {"charge": "0", "start": {"vacant_O_site_in_the_perfect_film": {"its_metals_(and_how_many_O_each_has)": "Ga at 1.79 Å (4 O), Ga at 1.96 Å (5 O), Zn at 1.97 Å (4 O)", "Bader_charge_e": -1.29, "electron's_potential_energy_over_the_mean_at_O_eV": 0.46}, "trapped_electrons": {"of_the_highest_filled_level": "Ga with 3 O has 30% (and gains 0.86 e), Zn with 3 O has 19% (and gains 0.31 e)", "closest_of_those_metals": "Ga–Zn at 2.60 Å, against 3.31 in the perfect film"}}, "search": "14 relaxations at neighbouring places, 13 NEBs and 11 saddles", "ionising": "It can give electrons to the conduction band. In r²SCAN the lowest such way found has its top 1.98 eV over the start. That is only an upper bound, and has no rate, since the band lies well over its true edge at this k-point. That way is lower than any hop that was found at this charge, so in r²SCAN it would probably ionise first.", "hops": [{"hop": "the vacancy moves", "saddles_on_the_way": 1, "film's_change": {"furthest_move": "O by 3.62 Å", "move_over_0.5_Å": "1 O, 3 Ga and 1 Zn", "bonds_broken": "4 Ga–O", "bonds_made": "3 Ga–O and 2 Zn–O"}, "saddle": {"its_unstable_mode_moves_most": "O", "moving_O's_metals": "Ga at 1.89 Å (4 O), Zn at 1.95 Å (4 O), Ga at 2.17 Å (5 O), Ga at 2.21 Å (4 O)", "atoms_within_3.5_Å_of_the_moving_O_xyz": "O 0.00 0.00 0.00; Ga -0.93 1.63 0.23; Zn -0.60 -1.32 -1.30; Ga 1.55 1.32 0.75; Ga 1.14 -1.57 1.04; O -0.09 1.60 1.95; O 0.57 2.61 -0.43; O 0.45 -2.69 -0.25; O 0.94 -0.80 -2.50; Zn -0.89 0.01 2.70; O 0.04 -1.68 2.54; O 2.93 1.00 -0.49; Ga 2.62 -0.31 -1.80; O -2.63 -0.31 1.92", "imaginary_wavenumber_cm⁻¹": 257}, "end": {"trapped_electrons": {"of_the_highest_filled_level": "Ga with 3 O has 21% (and gains 0.73 e), Ga with 3 O has 17% (and gains 0.55 e)", "closest_of_those_metals": "Ga–Ga at 2.43 Å, against 3.36 in the perfect film"}, "metals_about_the_emptied_site": "Ga3"}, "end_over_the_start_eV": {"r²SCAN": -0.52, "HSE06": -0.54, "DD-PBE0": -0.58, "HISS": -0.7, "HSE06, relaxed": -0.54}, "barrier_eV": {"r²SCAN": 2.18, "HSE06": 2.52, "DD-PBE0": 2.76, "HISS": 3.05, "HSE06, relaxed": 2.5}, "barrier's_range_across_methods": {"eV": 0.87, "percent_of_their_mean": 33}, "zero-point_change_eV": -0.08, "rates": {"100 °C": {"prefactor_THz": 120.0, "log10_of_the_rate_per_second": {"DD-PBE0": -23.2, "HSE06, relaxed": -19.7}, "range_in_decades": 3.5}, "250 °C": {"prefactor_THz": 85.0, "log10_of_the_rate_per_second": {"DD-PBE0": -12.7, "HSE06, relaxed": -10.2}, "range_in_decades": 2.5}, "400 °C": {"prefactor_THz": 73.0, "log10_of_the_rate_per_second": {"DD-PBE0": -6.8, "HSE06, relaxed": -4.9}, "range_in_decades": 1.9}}, "notes": ["At the saddle, in r²SCAN, HSE06 and HISS, the highest filled level lies over the conduction edge or within 0.3 eV of it, so in a larger cell the band may take its electrons."]}]}], "note_on_the_runs": "A run of rough relaxations has up to four, with the time of all and the steps of the longest.", "run_times": ["rough r²SCAN relaxations of a search, in our DFT code, 8 runs (173 atoms): 215 to 1,002 s each on 4 vCPUs (AMD EPYC, Intel Xeon).", "rough r²SCAN bands, with their saddles and descents, in our DFT code, 30 runs (173 atoms): 276 to 5,527 s each on 4 vCPUs (AMD EPYC, Intel Xeon).", "rough r²SCAN bands, with their saddles and descents, in our DFT code, 16 runs (173 atoms): 131 to 2,756 s each on 8 vCPUs (AMD EPYC, AMD EPYC 9755).", "r²SCAN saddle search and single point, in our DFT code, 5 runs (173 atoms): 13 to 23 s each on one H100.", "single points in HSE06, DD-PBE0, HISS, with the search for lower states, in our DFT code, 8 runs (173 atoms): 36 to 275 s each on one H100.", "HSE06 saddle search and single point, in our DFT code, 4 runs (173 atoms): 24 to 79 s each on one H100.", "r²SCAN relaxation and single point, in our DFT code, 4 runs (173 atoms): 12 to 14 s each on one H100.", "HSE06 relaxation and single point, in our DFT code, 4 runs (173 atoms): 21 s each on one H100.", "the whole cell's rough r²SCAN force constants, by finite differences, in our DFT code, 7 runs (173 atoms): 163 to 195 s each on one H100.", "single points in r²SCAN, HSE06, DD-PBE0, HISS, with the search for lower states, in our DFT code, 2 runs (173 atoms): 41 to 43 s each on one H100."]}